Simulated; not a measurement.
{"formula": "ZnAu2Br4", "space_group": "I-42m", "property": "band gap", "method": {"name": "HSE06, without phonons or spin–orbit coupling, but for the values that name the coupling", "program": "dft", "known_error": "In our tests on 31 oxides and halides of Zn, Cd, Ga, In, Ge, Sn or Sb, HSE06's gap was nearly always narrower than the measured one, by 0.55 eV on average."}, "notes": ["The change that spin–orbit coupling makes to the gap is from HSE06 made self-consistent with it."], "values": {"band_gap_eV": 1.89, "gap_type": "direct", "valence_top_at": "Γ", "conduction_bottom_at": "Γ", "least_direct_gap_eV": 1.89, "band_gap_with_spin_orbit_eV": 1.78, "least_direct_gap_with_spin_orbit_eV": 1.78}, "structure": {"cell": {"a": 5.813, "c": 11.652}, "sites": [["Au", "4d", 0, 0.5, 0.25], ["Zn", "2a", 0, 0, 0], ["Br", "8i", 0.2538, 0.2538, 0.1054]], "relaxed_in": "r²SCAN+rVV10", "starting_structure": "a guess, made by putting other elements into a structure that a learned potential had relaxed, and scaling its cell"}, "ground_state": {"method": "r²SCAN+rVV10", "program": "dft", "energy_above_hull_meV_per_atom": 200, "band_gap_eV": 1.0, "band_gap_with_spin_orbit_eV": 0.85, "magnetic_order": "none"}, "run_times": {"this_property": ["HSE06 single point with band energies (7 atoms, 75 k-points, bands at 5 k-points): 22 s on 16 vCPUs (Intel Xeon).", "HSE06 single point (7 atoms, 16 k-points): 13 s on 16 vCPUs (Intel Xeon).", "HSE06+SOC single point (7 atoms, 16 k-points): 25 s on 16 vCPUs (Intel Xeon).", "Together these used 16 vCPU-minutes."]}}